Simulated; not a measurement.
{"property": "wetting of a surface by a metal: the energies of its first pseudomorphic layers", "metal": "Ag", "substrate": "bare θ-TaN(0001), ending in Ta", "series": ["Whole layers on bare θ-TaN(0001), ending in Ta, by the metal", "Whole layers of Ag, by the substrate"], "slab": "The slab was cut from the bulk crystal, with 7 atomic layers, and Ta outermost on both sides. The lowest 3 are held at the bulk's places. Its cell has 7 atoms. θ-TaN has the structure of WC, and isn't the usual hexagonal phase, ε. Barrier films are mostly cubic or amorphous.", "method": "Plane-wave PAW DFT, with a dipole correction, a 16×16 k-mesh and 0.15 eV of Gaussian smearing, from which the energies are extrapolated to none. r²SCAN+rVV10 (cutoff 510 eV) chose the structures. PBEsol (510 eV), rev-vdW-DF2 (510 eV) and RPBE (510 eV) relaxed those again wherever they give a value, with no wider search. All are on r²SCAN+rVV10's lattice. In the DFT code each final energy had a search for lower electronic states with collinear spins, which doesn't try every magnetic order. There is no spin–orbit, zero-point or thermal term, and no vibrations were calculated. The free atom is in each method's lowest state, which needn't be the real atom's.", "search": "Each layer has one atom in the face's smallest cell. It was relaxed from several symmetric places on each of the lowest stacks so far. Each method then relaxed the best again from a shifted start with no symmetry, while the other places may be saddles. The face's smallest cell allows nothing with a longer period, such as a slightly denser or looser layer, a dislocation, a ripple, or an alloy or antiferromagnetic order within a layer, any of which could lie lower. The clean face is unreconstructed too, which favours wetting where the real one reconstructs.", "definitions": "A layer's energy is the best stack's with it less the best without it, for each atom, over the unstrained bulk metal. If the first is negative, a whole layer is lower than large islands on this bare surface, so the metal wets it in equilibrium. If it's positive, this pseudomorphic layer alone doesn't wet.", "known_errors": "This method missed our own mark against measurements. In r²SCAN+rVV10 the first layer's sign gave the observed growth in 29 of 35 pairs, and wrongly said 'wets' in 1 and 'does not wet' in 5, while guessing that metals alone are wetted gets 29. Most of the latter misses are cobalt's. Real growth needn't be in equilibrium, and no nitride or carbide was among those pairs. On twelve of their own faces, metals' layers, which should be zero, were within 0.04 eV of it (about 1% of their cohesive energies). The smallest cell can hold a layer that isn't stable. ", "doubts": ["Some of these results are doubtful; see the notes after them."], "layers'_energies_over_the_bulk_metal_eV": {"layer 1": {"r²SCAN+rVV10": -0.53, "PBEsol": -0.58, "rev-vdW-DF2": -0.57, "RPBE": -0.55}, "layer 2": {"r²SCAN+rVV10": -0.18, "PBEsol": -0.16, "rev-vdW-DF2": -0.16, "RPBE": -0.14}, "layer 3": {"r²SCAN+rVV10": -0.01, "PBEsol": 0.0, "rev-vdW-DF2": -0.02, "RPBE": -0.02}}, "agreement_on_the_sign": {"layer 1": "all 4 methods agree", "layer 2": "all 4 methods agree", "layer 3": "too close to tell, as a value is within 0.04 eV of zero"}, "first_layer's_change_of_the_surface_energy_J_per_m2": {"r²SCAN+rVV10": -1.15, "PBEsol": -1.26, "rev-vdW-DF2": -1.23, "RPBE": -1.18}, "first_layer's_binding_against_free_atoms_eV": {"r²SCAN+rVV10": 3.7, "PBEsol": 3.67, "rev-vdW-DF2": 3.34, "RPBE": 2.56}, "free_atom's_unpaired_electrons": {"r²SCAN+rVV10": 1.0, "PBEsol": 1.0, "rev-vdW-DF2": 1.0, "RPBE": 1.0}, "bulk_metal_cohesive_energy_eV": {"r²SCAN+rVV10": 3.17, "PBEsol": 3.09, "rev-vdW-DF2": 2.77, "RPBE": 2.02}, "in_r²SCAN+rVV10": {"surface_cell_ang": [[2.537, -1.465], [0.0, 2.93]], "bulk_metal": "fcc, with a = 4.077 Å", "principal_strains_of_the_layers_percent": {"against its own fcc (111)": [1.6, 1.6]}, "clean_slab": {"work_function_eV": 5.23}, "with 1 layer": {"neighbours_beneath_from_the_first_layer_up": ["3 Ta at 2.90 Å, and straight above N at a depth of 3.82 Å"], "top_layer's_other_places_over_this_one_eV": {"3 Ta at 2.94 Å": 0.12, "1 Ta at 2.69 Å, and straight above Ta at a depth of 2.69 Å": 0.48}, "bader_charges_from_the_first_layer_up_e": [-0.29], "Hirshfeld_moments_from_the_first_layer_up_muB": [0.1], "top_layer's_d_band_centre_within_-10_to_8_eV_of_the_Fermi_level_eV": -4.6, "work_function_eV": 4.52, "atoms_ang": ["Ta 0.000 0.000 2.000", "N 0.846 1.465 3.440", "Ta 0.000 0.000 4.880", "N 0.846 1.465 6.323", "Ta 0.000 0.000 7.768", "N 0.846 1.465 9.183", "Ta 0.000 0.000 10.653", "Ag 0.846 -1.465 13.006"]}, "with 2 layers": {"neighbours_beneath_from_the_first_layer_up": ["3 Ta at 2.89 Å, and straight above N at a depth of 3.80 Å", "3 Ag at 2.85 Å"], "bader_charges_from_the_first_layer_up_e": [-0.26, -0.04], "Hirshfeld_moments_from_the_first_layer_up_muB": [0.0, 0.0], "top_layer's_d_band_centre_within_-10_to_8_eV_of_the_Fermi_level_eV": -4.5, "work_function_eV": 4.08, "atoms_ang": ["Ta 0.000 0.000 2.000", "N 0.846 1.465 3.440", "Ta 0.000 0.000 4.880", "N 0.846 1.465 6.330", "Ta 0.000 0.000 7.767", "N 0.846 1.465 9.195", "Ta 0.000 0.000 10.646", "Ag 0.846 -1.465 12.993", "Ag 1.692 -2.930 15.284"]}, "with 3 layers": {"neighbours_beneath_from_the_first_layer_up": ["3 Ta at 2.90 Å, and straight above N at a depth of 3.81 Å", "3 Ag at 2.87 Å", "3 Ag at 2.87 Å, and straight above Ta at a depth of 6.99 Å"], "bader_charges_from_the_first_layer_up_e": [-0.27, 0.0, -0.03], "Hirshfeld_moments_from_the_first_layer_up_muB": [0.0, 0.0, 0.0], "top_layer's_d_band_centre_within_-10_to_8_eV_of_the_Fermi_level_eV": -4.35, "work_function_eV": 4.34, "atoms_ang": ["Ta 0.000 0.000 2.000", "N 0.846 1.465 3.440", "Ta 0.000 0.000 4.880", "N 0.846 1.465 6.325", "Ta 0.000 0.000 7.767", "N 0.846 1.465 9.189", "Ta 0.000 0.000 10.646", "Ag 0.846 -1.465 13.000", "Ag 1.692 -2.930 15.318", "Ag 2.537 -4.395 17.633"]}}, "notes_on_the_results": {"doubts": ["The clean slab is magnetic in r²SCAN+rVV10, which may be an artefact, and the energies there include whatever of that magnetism the metal quenches."]}, "run_times": ["r²SCAN+rVV10 relaxation of a clean slab (7 atoms): 147 s on 16 vCPUs (AMD EPYC).", "r²SCAN+rVV10 relaxation of whole layers, with the search for lower states, in the DFT code, 28 runs (8 to 10 atoms): 119 to 708 s each on 8 vCPUs (AMD EPYC).", "r²SCAN+rVV10 relaxation of whole layers from a shifted start, with no symmetry, in the DFT code, 3 runs (8 to 10 atoms): 132 to 246 s each on 8 vCPUs (AMD EPYC).", "PBEsol relaxation of a clean slab (7 atoms): 6 s on 16 vCPUs (AMD EPYC).", "PBEsol relaxation of whole layers, with the search for lower states, in the DFT code, 3 runs (8 to 10 atoms): 42 to 91 s each on 8 vCPUs (AMD EPYC).", "PBEsol relaxation of whole layers from a shifted start, with no symmetry, in the DFT code, 3 runs (8 to 10 atoms): 26 to 45 s each on 8 vCPUs (AMD EPYC).", "rev-vdW-DF2 relaxation of a clean slab (7 atoms): 6 s on 16 vCPUs (AMD EPYC).", "rev-vdW-DF2 relaxation of whole layers, with the search for lower states, in the DFT code, 3 runs (8 to 10 atoms): 58 to 97 s each on 8 vCPUs (AMD EPYC).", "rev-vdW-DF2 relaxation of whole layers from a shifted start, with no symmetry, in the DFT code, 3 runs (8 to 10 atoms): 27 to 55 s each on 8 vCPUs (AMD EPYC).", "RPBE relaxation of a clean slab (7 atoms): 6 s on 16 vCPUs (AMD EPYC).", "RPBE relaxation of whole layers, with the search for lower states, in the DFT code, 3 runs (8 to 10 atoms): 45 to 84 s each on 8 vCPUs (AMD EPYC).", "RPBE relaxation of whole layers from a shifted start, with no symmetry, in the DFT code, 3 runs (8 to 10 atoms): 25 to 50 s each on 8 vCPUs (AMD EPYC).", "r²SCAN+rVV10 single point of a clean slab, with the search for lower states, in the DFT code (7 atoms): 146 s on 16 vCPUs (AMD EPYC).", "r²SCAN+rVV10 states of a free atom in the DFT code (1 atoms): 31 s on 8 vCPUs (AMD EPYC).", "r²SCAN+rVV10 relaxation of a bulk metal in the DFT code (1 atoms): 9 s on 8 vCPUs (AMD EPYC).", "PBEsol single point of a clean slab, with the search for lower states, in the DFT code (7 atoms): 39 s on 16 vCPUs (AMD EPYC).", "PBEsol states of a free atom in the DFT code (1 atoms): 12 s on 8 vCPUs (AMD EPYC).", "PBEsol relaxation of a bulk metal in the DFT code (1 atoms): 8 s on 8 vCPUs (AMD EPYC).", "rev-vdW-DF2 single point of a clean slab, with the search for lower states, in the DFT code (7 atoms): 39 s on 16 vCPUs (AMD EPYC).", "rev-vdW-DF2 states of a free atom in the DFT code (1 atoms): 23 s on 8 vCPUs (AMD EPYC).", "rev-vdW-DF2 relaxation of a bulk metal in the DFT code (1 atoms): 9 s on 8 vCPUs (AMD EPYC).", "RPBE single point of a clean slab, with the search for lower states, in the DFT code (7 atoms): 40 s on 16 vCPUs (AMD EPYC).", "RPBE states of a free atom in the DFT code (1 atoms): 11 s on 8 vCPUs (AMD EPYC).", "RPBE relaxation of a bulk metal in the DFT code (1 atoms): 8 s on 8 vCPUs (AMD EPYC)."]}